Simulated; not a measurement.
{"material": "amorphous Si₉₄Ti₆ oxynitride with 33% N", "family": "silicate, aluminate and oxynitride glasses", "design": {"Al": 0, "Mg": 0, "Sr": 0, "La": 0, "Y": 0, "Sc": 0, "Ta": 0, "Ti": 6, "nitrogen": 33}, "nominal_atomic_percent": {"Si": 34.6, "Ti": 2.21, "O": 42.34, "N": 20.85}, "method": "One small cell of this glass, which a learned potential quenched from the melt. r²SCAN in the DFT code relaxed the atoms without spin, in a cell whose volume the potential had set, and HSE06 was run on the result. A gap lies between a cell's highest filled and lowest empty levels at Γ, so tail and defect states count. The formation energy is from the elements' crystals and O₂ and N₂ molecules, with no correction. The quench is many orders of magnitude faster than any real melt's, and the glass has no hydrogen or pores, so a deposited film may be denser or lighter. This composition may crystallise, unmix or lose nitrogen when it is really melted.", "check_against_measurements": "None of these values has been checked against measurements.", "atoms_in_the_cell": {"N": 16, "O": 32, "Si": 27, "Ti": 1}, "shows_crystalline_order": false, "formation_energy_ev_per_atom": -2.211, "r2scan_gap_ev": 3.301, "hse06_gap_ev": 4.465, "relaxation": {"converged": true, "steps": 8, "energy_change_ev": -0.082, "largest_force_left_ev_per_angstrom": 0.035}, "structure_from_the_learned_potential": {"cubic_cell_side_angstrom": 9.958, "positions_angstrom": {"N": [[5.452, 2.85, 1.015], [9.187, 9.276, 3.466], [4.5, 8.24, 3.494], [2.255, 6.647, 4.626], [8.157, 5.807, 8.21], [2.467, 2.562, 0.678], [6.978, 1.037, 9.423], [9.7, 8.023, 5.976], [0.705, 7.184, 8.703], [9.098, 9.635, 8.192], [3.342, 1.72, 5.714], [9.113, 3.26, 7.158], [0.271, 5.417, 6.422], [5.719, 5.77, 0.003], [7.776, 3.595, 0.422], [0.395, 4.729, 0.215]], "O": [[7.781, 1.462, 2.168], [5.889, 3.369, 8.424], [3.198, 4.927, 9.774], [4.958, 6.609, 5.485], [1.261, 3.23, 5.403], [0.186, 2.984, 2.061], [4.23, 0.596, 1.784], [1.074, 1.033, 6.877], [6.883, 8.209, 9.117], [6.998, 8.374, 5.057], [1.63, 9.669, 4.785], [1.759, 8.254, 2.606], [8.444, 6.55, 0.503], [9.487, 6.423, 3.973], [6.723, 6.411, 3.482], [3.888, 9.451, 6.262], [1.304, 0.779, 2.411], [5.858, 1.219, 6.856], [8.43, 0.536, 5.669], [4.313, 1.311, 9.097], [5.41, 0.718, 4.237], [8.391, 4.596, 2.693], [7.736, 5.017, 5.401], [1.756, 3.617, 8.084], [1.888, 8.802, 7.463], [3.46, 7.483, 9.479], [2.993, 6.331, 7.206], [3.542, 6.373, 1.948], [8.645, 9.373, 0.818], [6.566, 9.25, 2.391], [3.614, 4.399, 5.39], [2.646, 2.931, 3.296]], "Si": [[1.916, 3.934, 9.683], [5.811, 7.435, 4.377], [0.187, 8.45, 7.59], [7.871, 9.518, 9.35], [5.741, 1.717, 8.388], [4.022, 6.192, 0.393], [2.793, 3.079, 4.912], [8.077, 5.599, 3.888], [8.093, 9.801, 2.268], [9.57, 6.036, 9.35], [7.063, 2.097, 0.871], [8.541, 8.982, 5.062], [3.005, 7.373, 3.164], [2.38, 7.381, 8.268], [3.466, 5.994, 5.687], [7.153, 6.624, 9.408], [5.101, 9.745, 2.92], [8.573, 4.902, 6.807], [9.151, 4.055, 1.351], [0.958, 9.481, 3.33], [4.756, 0.793, 5.729], [6.14, 4.077, 9.907], [2.367, 0.265, 6.142], [4.073, 1.847, 0.684], [1.635, 2.319, 2.161], [0.549, 6.621, 5.232], [0.763, 3.827, 6.813]], "Ti": [[9.276, 1.314, 7.053]]}}, "structure_relaxed_by_dft": {"cubic_cell_side_angstrom": 9.958, "positions_angstrom": {"N": [[5.457, 2.844, 0.99], [9.19, 9.278, 3.474], [4.498, 8.245, 3.519], [2.275, 6.646, 4.619], [8.156, 5.802, 8.207], [2.47, 2.582, 0.699], [6.972, 1.034, 9.426], [9.722, 8.033, 5.987], [0.712, 7.164, 8.678], [9.095, 9.626, 8.205], [3.322, 1.706, 5.723], [9.101, 3.258, 7.167], [0.272, 5.408, 6.418], [5.728, 5.769, 9.958], [7.779, 3.579, 0.426], [0.389, 4.729, 0.211]], "O": [[7.79, 1.443, 2.156], [5.905, 3.374, 8.412], [3.182, 4.951, 9.762], [4.98, 6.568, 5.459], [1.243, 3.227, 5.413], [0.162, 2.967, 2.051], [4.249, 0.605, 1.784], [1.037, 1.014, 6.853], [6.87, 8.208, 9.116], [7.007, 8.361, 5.078], [1.666, 9.652, 4.763], [1.769, 8.258, 2.587], [8.457, 6.579, 0.489], [9.482, 6.449, 3.989], [6.736, 6.431, 3.459], [3.89, 9.438, 6.256], [1.307, 0.778, 2.398], [5.849, 1.21, 6.87], [8.436, 0.531, 5.677], [4.294, 1.335, 9.089], [5.383, 0.725, 4.252], [8.414, 4.631, 2.68], [7.739, 5.03, 5.389], [1.763, 3.623, 8.088], [1.886, 8.822, 7.473], [3.475, 7.497, 9.473], [3.008, 6.349, 7.198], [3.553, 6.393, 1.936], [8.629, 9.345, 0.822], [6.561, 9.243, 2.413], [3.602, 4.39, 5.403], [2.619, 2.931, 3.318]], "Si": [[1.912, 3.938, 9.685], [5.824, 7.432, 4.372], [0.191, 8.453, 7.605], [7.862, 9.514, 9.354], [5.731, 1.727, 8.396], [4.026, 6.2, 0.381], [2.769, 3.072, 4.935], [8.081, 5.615, 3.884], [8.088, 9.788, 2.269], [9.569, 6.029, 9.334], [7.055, 2.094, 0.882], [8.55, 8.97, 5.073], [3.006, 7.378, 3.164], [2.39, 7.394, 8.265], [3.482, 5.985, 5.684], [7.156, 6.632, 9.4], [5.095, 9.751, 2.937], [8.572, 4.895, 6.793], [9.15, 4.057, 1.349], [0.967, 9.48, 3.321], [4.741, 0.794, 5.746], [6.158, 4.073, 9.899], [2.37, 0.248, 6.137], [4.068, 1.849, 0.682], [1.626, 2.331, 2.175], [0.561, 6.619, 5.235], [0.75, 3.813, 6.824]], "Ti": [[9.254, 1.3, 7.07]]}}, "run_times": ["a learned potential's quench at 7 K/ps in LAMMPS, 4 melts to a run, 4 runs (402 atoms): 3,891 to 4,001 s each on 4 vCPUs (AMD EPYC).", "a learned potential's quench of 6 small cells in LAMMPS (79 atoms): 205 s on 4 vCPUs (AMD EPYC).", "r²SCAN relaxation, 6 runs (76 to 84 atoms): 28 to 58 s each on 16 vCPUs (Intel Xeon).", "r²SCAN single point, 6 runs (76 to 84 atoms): 8 to 17 s each on 16 vCPUs (Intel Xeon).", "HSE06 single point, 6 runs (76 to 84 atoms): 18 to 40 s each on 16 vCPUs (Intel Xeon)."]}